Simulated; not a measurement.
{"material": "F-43m GaSb(111)A on P-3c1 Mg₄Ta₂O₉(0001)", "family": "junctions of semiconductors and insulators", "design": {"substrate": "Mg4Ta2O9", "film": "GaSb", "fit": 1}, "method": "One abrupt interface between two stoichiometric slabs in vacuum, at 0 K, with the film strained to the substrate. Indices are on the axes of each space group's standard setting. Each crystal was relaxed beforehand in r²SCAN+rVV10 in VASP. The learned potential PET-MAD ranked its faces and endings, and with D3 chose the arrangement, and but for magnetic metals and some other magnets set the film's thinning and inner displacements and each slab's far face, which DFT holds as they are. r²SCAN+rVV10 in our DFT code (PAW, 480 eV, dipole correction) relaxed up to 6 Å on each side of the interface, and the same atoms of each slab alone, for up to three pairs of endings. The values are those of the pair with the highest work of separation less the cost of its two cuts, which is the potential's less what the bare slabs gain in DFT. Band edges are those of the unstrained bulk crystals in HSE06, plus any spin–orbit shift from r²SCAN in VASP, lined up by the atoms' potentials in each slab's middle, and followed to the interface along any field there.", "check_against_measurements": {"summary": "The valence offsets were compared with published measurements on 103 pairs, whatever face was measured, and the conduction offsets on 40, many of them derived from measured gaps. They were 0.91 and 0.93 eV off (root mean square). Half of the valence offsets were within 0.38 eV, but 19 missed by over 1 eV, and the worst by 3.9 eV. Sorted afterwards, those with a face that is said to be made neutral by a partly filled plane, or with a warning of a field, did no better than predicting no change, and those with a gap of over 6 eV were about 1.2 eV off. The work and the dipole are unchecked. About a fifth of the library was added after this comparison: most of its magnets, ordered alloys and semimetals, every crystal of over 24 atoms, and those with Pr, Nd or a noble gas.", "properties": {"valence offset": {"bar": "missed, with a mean error in a change of 0.92 eV, against a bar of 0.35 and 1.76 for predicting no change", "least_change_taken_as_resolved": "0.95 eV"}, "conduction offset": {"bar": "missed, with a mean error in a change of 0.70 eV, against a bar of 0.35 and 1.42 for predicting no change", "least_change_taken_as_resolved": "0.95 eV"}}}, "known_limit": "Our DFT code often warns that a k-mesh, which is shifted off Γ, lacks the crystal's symmetry. For 107 bulk crystals with that warning, the HSE06 gaps were within 0.1 eV of VASP's. Its effect on the slabs is untested.", "warnings": ["Only those faces of Mg₄Ta₂O₉ that have small cells were tried, so it may have one of lower energy.", "Nothing tests how far the two crystals would react in time, or whether this interface could be grown. Other faces, endings or oxygen contents can give very different values."], "caution": "Some of these results are doubtful; see the notes after them.", "substrate": {"formula": "Mg4Ta2O9", "space_group": "P-3c1", "lattice_lengths_A": [5.135, 5.135, 13.96], "face": "(0001)", "cells_in_the_ending": 1, "outer_planes_before_relaxing": "Mg, O₃ at 1.0 Å, Ta at 1.8 Å, Mg at 2.4 Å", "on_the_relaxed_bare_face": "each element's outermost atom lies at a depth of 0.0 Å for Mg, 0.3 Å for O and 1.2 Å for Ta", "hse06_gap_eV": 5.89, "r2scan_rvv10_gap_without_spin_orbit_coupling_eV": 4.82, "spin_orbit_coupling_included": true, "bare_ionisation_energy_eV": 6.44, "bare_electron_affinity_eV": 0.55}, "film": {"formula": "GaSb", "space_group": "F-43m", "lattice_lengths_A": [6.11, 6.11, 6.11], "face": "(111)A", "cells_in_the_ending": 4, "outer_planes_before_relaxing": "Ga₃, Sb₄ at 0.9 Å", "on_the_relaxed_bare_face": "each element's outermost atom lies at a depth of 0.0 Å for Ga and 0.0 Å for Sb", "note": "The lattice lengths are the unstrained crystal's, and the bare levels the strained film's.", "hse06_gap_eV": 0.61, "r2scan_rvv10_gap_without_spin_orbit_coupling_eV": 0.49, "spin_orbit_coupling_included": true, "bare_ionisation_energy_eV": 4.33, "bare_electron_affinity_eV": 3.72}, "fit": "4 cells of GaSb(111)A on 3 of Mg₄Ta₂O₉(0001), with [1-10] along [1-100], in 68.5 Å² and 191 atoms; the film is strained by +2.9% and +2.9% in the plane and −1.2% along its normal", "values": {"valence_offset_eV": 3.72, "conduction_offset_eV": -1.55, "work_of_separation_J_per_m2": 0.72, "shortest_distance_across_A": 2.16, "interface_dipole_eV": 1.61, "alignment": "straddling (type I), with the lower conduction edge in GaSb and the higher valence edge in GaSb"}, "standard_errors": {"valence_offset_eV": 0.05, "conduction_offset_eV": 0.05, "interface_dipole_eV": 0.05}, "definitions": {"valence_offset_eV": "The film's valence edge less the substrate's.", "conduction_offset_eV": "The film's conduction edge less the substrate's.", "work_of_separation_J_per_m2": "The energy to part the interface into two relaxed slabs, with the film still strained.", "shortest_distance_across_A": "The shortest distance between an atom of the substrate and one of the film.", "interface_dipole_eV": "How far joining raises the film's levels against the substrate's, from where a common vacuum level puts them.", "standard_errors": "Rough allowances for tied endings, a field in a slab, charge in r²SCAN's bands or a semimetal's gap on the k-mesh. They aren't statistical, and leave out the method's own error."}, "search": ["the learned potential PET-MAD, with D3's dispersion, relaxed 32 placings of 2 pairs of endings, and has a work of separation of 0.68 J/m² for this one", "Mg₄Ta₂O₉ ends, before relaxing and in one cell of its face, in Mg, O₃ at 1.0 Å, Ta at 1.8 Å, Mg at 2.4 Å", "GaSb(111)A is made neutral by a partly filled outer plane, and ends, before relaxing and in 4 cells of its face, in Ga₃, Sb₄ at 0.9 Å"], "other_endings": ["in the same DFT with GaSb ending in Sb, Ga₄ at 2.6 Å, which ranks 0.41 J/m² behind: valence offset +2.63 eV, conduction offset −2.65 eV, dipole +0.95 eV and work of separation 0.38 J/m², with a bare ionisation energy of 4.77 eV for GaSb and Sb–O nearest across (its joined cell's furthest atom, of Sb, moved 2.41 Å; less sure, for a rearranged joined cell and a rearranged bare slab)"], "bonding": "shortest distance across 2.16 Å (Ga–O, the film's atom first); contacts within 1.17 times their covalent radii and 0.7 Å of both atoms' shortest: Ga–O 4.4 per nm² at 2.16–2.17 Å, Sb–Mg 5.8 per nm² at 2.85–3.06 Å", "structure": {"cell_A": [[0.0, 8.895, 0.0], [-7.703, -4.447, 0.0], [0.0, 0.0, 60.48]], "symbols": "Mg O O O Ta Mg O O O Mg Ta O O O Mg Mg O O O Ta Mg O O O Mg Ta O O O Mg Mg O O O Ta Mg O O O Mg Ta O O O Mg Mg O O O Ta Mg O O O Mg Ta O O O Mg Mg O O O Ta Mg O O O Mg Ta O O O Mg Mg O O O Ta Mg O O O Mg Ta O O O Mg Mg O O O Ta Mg O O O Mg Ta O O O Mg Mg O O O Ta Mg O O O Mg Ta O O O Mg Mg O O O Ta Mg O O O Mg Ta O O O Mg Ga Sb Sb Sb Sb Ga Ga Ga Ga Sb Sb Sb Sb Ga Ga Ga Ga Sb Sb Sb Sb Ga Ga Ga Ga Sb Sb Sb Sb Ga Ga Ga Ga Sb Sb Sb Sb Ga Ga Ga Ga Sb Sb Sb Sb Ga Ga Ga Ga Sb Sb Sb Sb Ga Ga Ga", "substrate_atoms": 135, "positions_from_the_learned_potential_A": [[-5.14, 2.96, 7.54], [-0.95, 1.39, 7.92], [-3.46, 0.12, 7.92], [-3.3, 2.93, 7.92], [-5.14, -0.0, 8.75], [-2.57, 1.48, 9.29], [-6.95, 3.15, 10.24], [-4.39, 1.3, 10.24], [-1.5, -0.0, 10.24], [-5.14, 2.96, 11.11], [-5.13, -0.0, 11.74], [-3.54, 3.02, 12.55], [-5.99, 4.32, 12.55], [-5.88, 1.55, 12.55], [-2.57, 1.48, 13.51], [-5.14, 2.96, 13.96], [-4.17, 1.42, 14.91], [-1.72, 0.13, 14.91], [-1.82, 2.9, 14.91], [-5.14, 0.0, 15.72], [-2.57, 1.48, 16.39], [-5.88, 1.29, 17.22], [-3.31, 3.16, 17.22], [-3.65, -0.0, 17.22], [-5.14, 2.96, 18.06], [-5.14, 0.0, 18.73], [-6.73, 3.02, 19.53], [-4.28, 4.32, 19.53], [-4.39, 1.55, 19.53], [-2.57, 1.48, 20.49], [-5.14, 2.96, 20.94], [-0.97, 1.42, 21.89], [-3.42, 0.13, 21.89], [-3.32, 2.9, 21.89], [-5.12, 0.01, 22.7], [-2.57, 1.48, 23.41], [-6.97, 3.12, 24.27], [-4.44, 1.31, 24.18], [-1.48, -0.05, 24.18], [-5.14, 2.96, 25.16], [-5.11, -0.08, 25.67], [-3.5, 2.98, 26.39], [-5.98, 4.41, 26.46], [-5.77, 1.44, 26.74], [-2.57, 1.49, 27.18], [-0.0, 2.96, 7.54], [-3.52, 5.83, 7.92], [-6.03, 4.57, 7.92], [-5.87, -1.52, 7.92], [-0.0, 8.89, 8.75], [-5.14, 5.93, 9.29], [-1.82, 3.15, 10.24], [-6.96, -3.15, 10.24], [-4.07, 4.44, 10.24], [-0.0, 2.96, 11.11], [-7.7, 4.45, 11.74], [-6.1, -1.42, 12.55], [-0.85, 4.32, 12.55], [-0.75, 1.55, 12.55], [-5.14, -2.96, 13.51], [0.0, 2.96, 13.96], [-6.73, -3.02, 14.91], [-4.28, 4.57, 14.91], [-4.39, -1.55, 14.91], [0.0, 0.0, 15.72], [-5.14, -2.96, 16.39], [-0.74, 1.29, 17.22], [-5.88, -1.29, 17.22], [-6.22, 4.45, 17.22], [0.0, 2.96, 18.06], [0.0, 0.0, 18.73], [-1.6, 3.02, 19.53], [-6.85, -0.13, 19.53], [-6.95, -2.9, 19.53], [-5.14, -2.96, 20.49], [0.0, 2.96, 20.94], [-3.54, 5.87, 21.89], [-5.99, 4.57, 21.89], [-5.88, -1.55, 21.89], [-0.01, 0.0, 22.7], [-5.14, -2.96, 23.34], [-1.79, 3.19, 24.18], [-6.97, -3.14, 24.17], [-4.06, 4.44, 24.17], [-0.01, 2.97, 25.16], [-7.65, -4.38, 25.67], [-6.04, -1.47, 26.47], [-1.01, 4.29, 26.74], [-0.81, 1.55, 26.39], [-5.14, -2.96, 27.42], [-2.57, 7.41, 7.54], [-6.08, 1.39, 7.92], [-0.89, 4.57, 7.92], [-0.73, 7.37, 7.92], [-2.57, 4.44, 8.75], [-0.0, 5.93, 9.29], [-4.39, -1.3, 10.24], [-1.82, 5.75, 10.24], [-6.64, -0.0, 10.24], [-2.57, 7.41, 11.11], [-2.57, 4.45, 11.74], [-0.97, 7.47, 12.55], [-3.42, -0.13, 12.55], [-3.32, 6.0, 12.55], [0.0, 5.93, 13.51], [-2.57, 7.41, 13.96], [-1.6, 5.87, 14.91], [-6.85, 0.13, 14.91], [-6.95, 2.9, 14.91], [-2.57, 4.45, 15.72], [0.0, 5.93, 16.39], [-3.31, 5.73, 17.22], [-0.74, 7.61, 17.22], [-1.08, 4.45, 17.22], [-2.57, 7.41, 18.06], [-2.57, 4.45, 18.73], [-4.17, -1.42, 19.53], [-1.72, -0.13, 19.53], [-1.82, 6.0, 19.53], [0.0, 5.93, 20.49], [-2.57, 7.41, 20.94], [-6.1, 1.42, 21.89], [-0.85, 4.57, 21.89], [-0.75, 7.34, 21.89], [-2.57, 4.43, 22.7], [-0.0, 5.93, 23.34], [-4.38, -1.29, 24.17], [-1.78, 5.75, 24.27], [-6.66, 0.03, 24.27], [-2.56, -1.48, 25.16], [-2.65, 4.47, 25.67], [-0.92, 7.63, 26.73], [-3.39, -0.07, 26.39], [-3.39, 5.97, 26.46], [-7.7, 1.49, 26.92], [-0.03, 1.57, 52.94], [-0.0, 1.48, 50.19], [-7.7, 1.48, 50.44], [-3.86, 3.69, 50.44], [-3.87, -0.74, 50.44], [-5.04, 5.93, 49.53], [-5.14, 1.48, 49.55], [-1.34, 3.79, 49.53], [-1.34, 8.06, 49.54], [-5.13, 5.93, 46.84], [-5.13, 1.48, 46.85], [-1.28, 3.71, 46.84], [-1.28, 8.15, 46.84], [-2.57, 5.93, 46.02], [-2.57, 1.48, 46.02], [-6.42, -0.74, 46.02], [-6.42, 3.71, 46.02], [-2.57, 5.93, 43.37], [-2.57, 1.48, 43.37], [-6.42, -0.74, 43.37], [-6.42, 3.71, 43.37], [-7.7, 1.48, 42.54], [-7.7, -2.96, 42.54], [-3.85, -0.74, 42.54], [-3.85, 3.71, 42.54], [-7.7, 1.48, 39.89], [-7.7, -2.96, 39.89], [-3.85, -0.74, 39.89], [-3.85, 3.71, 39.89], [-5.13, 1.48, 39.05], [-5.13, -2.96, 39.05], [-1.28, -0.74, 39.05], [-1.28, 3.71, 39.05], [-5.13, 1.48, 36.4], [-5.13, -2.96, 36.4], [-1.28, -0.74, 36.4], [-1.28, 3.71, 36.4], [-2.57, 1.48, 35.57], [-2.57, 5.93, 35.57], [-6.42, 3.71, 35.57], [-6.42, -0.74, 35.57], [-2.57, 1.49, 32.9], [-2.61, 5.93, 32.93], [-6.39, 3.75, 32.93], [-6.4, -0.78, 32.93], [-0.03, 1.48, 32.0], [-7.7, 1.48, 32.38], [-3.83, 3.68, 32.0], [-3.84, -0.71, 32.0], [-7.54, -2.97, 29.36], [-7.7, 1.49, 29.74], [-3.92, 3.86, 29.35], [-3.94, -0.88, 29.35], [-5.15, 1.51, 28.8], [-1.25, 3.71, 28.79], [-1.3, 8.13, 28.8]], "relaxed_positions_A": [[-5.14, 2.96, 7.54], [-0.95, 1.39, 7.92], [-3.46, 0.12, 7.92], [-3.3, 2.93, 7.92], [-5.14, -0.0, 8.75], [-2.57, 1.48, 9.29], [-6.95, 3.15, 10.24], [-4.39, 1.3, 10.24], [-1.5, -0.0, 10.24], [-5.14, 2.96, 11.11], [-5.13, -0.0, 11.74], [-3.54, 3.02, 12.55], [-5.99, 4.32, 12.55], [-5.88, 1.55, 12.55], [-2.57, 1.48, 13.51], [-5.14, 2.96, 13.96], [-4.17, 1.42, 14.91], [-1.72, 0.13, 14.91], [-1.82, 2.9, 14.91], [-5.14, 0.0, 15.72], [-2.57, 1.48, 16.39], [-5.88, 1.29, 17.22], [-3.31, 3.16, 17.22], [-3.65, 0.0, 17.22], [-5.14, 2.96, 18.06], [-5.14, 0.0, 18.73], [-6.73, 3.02, 19.53], [-4.28, 4.32, 19.53], [-4.39, 1.55, 19.53], [-2.57, 1.48, 20.49], [-5.14, 2.96, 20.94], [-0.97, 1.42, 21.89], [-3.42, 0.13, 21.89], [-3.32, 2.9, 21.89], [-5.12, 0.01, 22.7], [-2.57, 1.48, 23.42], [-6.97, 3.11, 24.27], [-4.43, 1.3, 24.18], [-1.48, -0.04, 24.18], [-5.13, 2.95, 25.17], [-5.11, -0.08, 25.68], [-3.5, 2.98, 26.39], [-5.98, 4.4, 26.47], [-5.78, 1.44, 26.73], [-2.57, 1.49, 27.18], [-0.0, 2.96, 7.54], [-3.52, 5.83, 7.92], [-6.03, 4.57, 7.92], [-5.87, -1.52, 7.92], [-0.0, 8.89, 8.75], [-5.14, 5.93, 9.29], [-1.82, 3.15, 10.24], [-6.96, -3.15, 10.24], [-4.07, 4.44, 10.24], [-0.0, 2.96, 11.11], [-7.7, 4.45, 11.74], [-6.1, -1.42, 12.55], [-0.85, 4.32, 12.55], [-0.75, 1.55, 12.55], [-5.14, -2.96, 13.51], [0.0, 2.96, 13.96], [-6.73, -3.02, 14.91], [-4.28, 4.57, 14.91], [-4.39, -1.55, 14.91], [0.0, 0.0, 15.72], [-5.14, -2.96, 16.39], [-0.74, 1.29, 17.22], [-5.88, -1.29, 17.22], [-6.22, 4.45, 17.22], [0.0, 2.96, 18.06], [0.0, 0.0, 18.73], [-1.6, 3.02, 19.53], [-6.85, -0.13, 19.53], [-6.95, -2.9, 19.53], [-5.14, -2.96, 20.49], [0.0, 2.96, 20.94], [-3.54, 5.87, 21.89], [-5.99, 4.57, 21.89], [-5.88, -1.55, 21.89], [-0.02, 0.01, 22.7], [-5.14, -2.96, 23.35], [-1.79, 3.19, 24.18], [-6.96, -3.15, 24.17], [-4.07, 4.44, 24.17], [-0.01, 2.97, 25.17], [-7.65, -4.39, 25.68], [-6.04, -1.48, 26.46], [-0.99, 4.28, 26.73], [-0.81, 1.54, 26.39], [-5.14, -2.97, 27.45], [-2.57, 7.41, 7.54], [-6.08, 1.39, 7.92], [-0.89, 4.57, 7.92], [-0.73, 7.37, 7.92], [-2.57, 4.44, 8.75], [-0.0, 5.93, 9.29], [-4.39, -1.3, 10.24], [-1.82, 5.75, 10.24], [-6.64, -0.0, 10.24], [-2.57, 7.41, 11.11], [-2.57, 4.45, 11.74], [-0.97, 7.47, 12.55], [-3.42, -0.13, 12.55], [-3.32, 6.0, 12.55], [0.0, 5.93, 13.51], [-2.57, 7.41, 13.96], [-1.6, 5.87, 14.91], [-6.85, 0.13, 14.91], [-6.95, 2.9, 14.91], [-2.57, 4.45, 15.72], [0.0, 5.93, 16.39], [-3.31, 5.73, 17.22], [-0.74, 7.61, 17.22], [-1.08, 4.45, 17.22], [-2.57, 7.41, 18.06], [-2.57, 4.45, 18.73], [-4.17, -1.42, 19.53], [-1.72, -0.13, 19.53], [-1.82, 6.0, 19.53], [0.0, 5.93, 20.49], [-2.57, 7.41, 20.94], [-6.1, 1.42, 21.89], [-0.85, 4.57, 21.89], [-0.75, 7.34, 21.89], [-2.57, 4.43, 22.7], [-0.0, 5.93, 23.34], [-4.38, -1.29, 24.17], [-1.78, 5.75, 24.27], [-6.66, 0.03, 24.27], [-2.56, -1.47, 25.17], [-2.65, 4.47, 25.68], [-0.93, 7.62, 26.72], [-3.4, -0.07, 26.4], [-3.4, 5.97, 26.46], [-7.7, 1.49, 26.88], [-0.02, 1.59, 52.96], [0.01, 1.5, 50.2], [-7.69, 1.5, 50.46], [-3.85, 3.71, 50.45], [-3.86, -0.72, 50.45], [-5.03, 5.95, 49.55], [-5.13, 1.5, 49.56], [-1.33, 3.81, 49.55], [-1.33, 8.09, 49.55], [-5.12, 5.95, 46.86], [-5.12, 1.5, 46.86], [-1.27, 3.73, 46.86], [-1.27, 8.17, 46.86], [-2.56, 5.95, 46.03], [-2.56, 1.5, 46.03], [-6.41, -0.72, 46.03], [-6.41, 3.73, 46.03], [-2.56, 5.95, 43.38], [-2.56, 1.5, 43.38], [-6.41, -0.72, 43.38], [-6.41, 3.73, 43.38], [-7.69, 1.5, 42.55], [-7.69, -2.94, 42.55], [-3.84, -0.72, 42.55], [-3.84, 3.73, 42.55], [-7.69, 1.5, 39.9], [-7.69, -2.94, 39.9], [-3.84, -0.72, 39.9], [-3.84, 3.73, 39.9], [-5.12, 1.5, 39.07], [-5.12, -2.94, 39.07], [-1.27, -0.72, 39.07], [-1.27, 3.73, 39.07], [-5.12, 1.5, 36.42], [-5.12, -2.94, 36.42], [-1.27, -0.72, 36.42], [-1.27, 3.73, 36.42], [-2.56, 1.5, 35.58], [-2.56, 5.95, 35.58], [-6.41, 3.73, 35.58], [-6.41, -0.72, 35.58], [-2.57, 1.48, 32.92], [-2.62, 5.94, 32.93], [-6.38, 3.76, 32.93], [-6.4, -0.78, 32.93], [-0.04, 1.48, 32.0], [-7.7, 1.49, 32.39], [-3.82, 3.68, 32.0], [-3.84, -0.71, 32.0], [-7.54, -2.97, 29.34], [-7.69, 1.5, 29.73], [-3.9, 3.87, 29.35], [-3.98, -0.9, 29.34], [-5.14, 1.52, 28.8], [-1.23, 3.71, 28.8], [-1.33, 8.13, 28.8]], "largest_force_eV_per_A": 0.073}, "notes_on_the_results": {"warnings": ["The slab of GaSb carries a field, by which its levels are put 0.34 eV lower at the interface than in its middle. The values are less sure for that.", "Alone, the slab of GaSb has states deep in its gap, as a face that isn't fully reconstructed does. Its bare levels, the dipole and the work may therefore be far from a real surface's, and so may the line-up where the crystals hardly bond.", "The joined cell has next to no gap in r²SCAN, so the offsets depend on how the states there are filled."]}, "run_times": ["structure search with the learned potential PET-MAD and D3 (191 atoms): 414 s on 16 vCPUs (Intel Xeon).", "r²SCAN+rVV10 potentials and edges of a bulk crystal in our DFT code, 2 runs (2 to 30 atoms): 4 to 8 s each on 16 vCPUs (AMD EPYC).", "HSE06 band edges of a bulk crystal in our DFT code (30 atoms): 26 s on 60 vCPUs (AMD EPYC).", "HSE06 band edges of a bulk crystal in our DFT code (2 atoms): 8 s on 16 vCPUs (AMD EPYC).", "r²SCAN+rVV10 relaxation of a slab in our DFT code, 5 runs (56 to 191 atoms): 81 to 987 s each on 16 vCPUs (Intel Xeon).", "r²SCAN+rVV10 single point of a slab in our DFT code, 5 runs (56 to 191 atoms): 143 to 749 s each on 16 vCPUs (Intel Xeon)."]}